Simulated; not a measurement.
{"formula": "La6FeCl11", "space_group": "C2/m", "property": "magnetic ground state among collinear orders", "method": {"name": "r²SCAN+rVV10", "program": "dft", "known_error": "On insulators without a U in our tests, it told rightly whether a magnet has a net moment or is an antiferromagnet in 124 of 135, missed measured ordered moments by 0.4 μB on average, and gave an order to 9 of 22 that really have none. Its competing phases and elements may have used any of our builds. Put on one zero, their energies agreed within 0.13 meV per atom in nine of ten, but about one magnetic run in fifty ended in another state."}, "notes": ["The moments are spins alone, and a site's is that within a sphere whose radius is about 0.4 of its atom's shortest bond.", "A label such as La1 counts that element's sites, in the structure's order.", "Without a U, the gap in r²SCAN+rVV10 of a compound with moments on an open d shell can be several times too narrow."], "caution": "Some of these results are doubtful; see the notes after them.", "structure": {"cell": {"a": 10.4, "b": 12.881, "c": 7.407, "beta": 95.76}, "sites": [["La", "4i", 0.1825, 0, 0.2252], ["La", "8j", 0.1418, 0.1541, 0.7685], ["Fe", "2a", 0, 0, 0], ["Cl", "2c", 0, 0, 0.5], ["Cl", "4i", 0.3118, 0, 0.6291], ["Cl", "8j", 0.1223, 0.2187, 0.3598], ["Cl", "8j", 0.1499, 0.3564, 0.9408]], "relaxed_in": "r²SCAN+rVV10", "starting_structure": "a guess, made by putting other elements into another crystal's structure, and relaxing or resizing it with learned potentials"}, "values": {"magnetic_order": "antiferromagnetic", "kind_of_order_is_decided_in_this_method": true, "net_moment_μB_per_formula_unit": 0.0, "site_moments_μB": {"La1": [0.07, -0.07], "La2": [0.07, -0.07], "Fe": [0.72, -0.72]}, "list_of_orders": [{"order": "parallel spins on Fe", "energy_meV_per_magnetic_atom": 0}, {"order": "spins opposed in all of the Fe–Fe pairs at 7.41 Å and none at 8.28 Å (1.5 μB on Fe)", "energy_meV_per_magnetic_atom": 47}, {"order": "spins opposed in all of the Fe–Fe pairs at 7.41 Å and half at 8.28 Å (1.5 μB on Fe)", "energy_meV_per_magnetic_atom": 47}, {"order": "the ground state's order (spins opposed in all of the Fe–Fe pairs at 7.41 Å and all at 8.28 Å)", "energy_meV_per_magnetic_atom": 47}]}, "ground_state": {"method": "r²SCAN+rVV10", "program": "dft", "energy_above_hull_meV_per_atom": 0}, "notes_on_the_results": {"notes": ["By their coarse meshes of k-points, the list's energies can be several meV off.", "Spins are opposed in all of the Fe–Fe pairs at 7.41 Å and in all at 8.28 Å.", "This is the lowest state found from 12 collinear starts. The list's distances and energies, per Fe, are from rougher runs with fewer k-points, on the structure relaxed from parallel spins. With the full k-points, and relaxed only where that promised a gain, this state lies 5.7 meV per Fe below the state whose large Fe spins are parallel. Relaxing this order promised next to no gain, so its structure is the one to which the parallel start relaxed. The list leaves out further states, from +48 up."]}}